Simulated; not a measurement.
{"series": "Adsorption of SiH2(NHtBu)2 on the bare nonpolar faces of hexagonal semiconductors", "what_changes": "the compound", "about": "These values are gathered from the members' own records, and the series may have further members that aren't given here. A pair of members is compared in the methods that have both. The methods disagree on it if two put it in opposite orders, each by more than any stated margin, and it's otherwise too close to tell if one is within that margin. Signs are counted likewise. A percentage is null where the mean size is within the margin. Agreement between methods doesn't show that they're right.", "quantities": [{"quantity": "adsorption energy, in eV", "methods_and_checks": ["Plane-wave PAW DFT, with one adsorbate in a periodic slab's cell. A learned potential proposed the poses, r²SCAN+rVV10 relaxed the best, and the other functionals took its lowest structure, which they relaxed again on metals and left as it was elsewhere, so another form may be lower in them. Each value is for the lowest structure found in which the adsorbate stays whole, counted from the clean slab and the free adsorbate, and is negative for binding. A member that reacted in every start, or in effect in its lowest structure, is missing. Reactions weren't searched for and no barrier was calculated, so a member with no remark on a lower product may be only metastable too. Members can also differ in their cell, as each one's coverage shows, and unlike surfaces in their slab's thickness and in how fully they're ended."], "members": [{"member": "bare AlN(10-10)", "note": "0.6 per nm²; Si bonded to the surface's N at 1.75 Å, with 1 Si–N bond much stretched; its class is unchecked against measurements; its own record has a doubt", "r²SCAN+rVV10": -4.54, "rev-vdW-DF2": -4.16, "RPBE-D3": -4.24, "HSE06-D3": -4.99, "ωB97M-V": -4.7}, {"member": "bare GaN(10-10)", "note": "0.6 per nm²; Si bonded to the surface's N at 1.77 Å, with 1 Si–N bond much stretched; its class is unchecked against measurements; its own record has a doubt", "r²SCAN+rVV10": -3.82, "rev-vdW-DF2": -3.39, "RPBE-D3": -3.42, "HSE06-D3": -4.12, "ωB97M-V": -4.0}, {"member": "bare wurtzite ZnO(10-10)", "note": "0.5 per nm²; Si bonded to the surface's O at 1.69 Å; the search also met a lower product of a reaction, at -3.17 eV in r²SCAN+rVV10; its class is unchecked against measurements", "r²SCAN+rVV10": -3.04, "rev-vdW-DF2": -2.65, "RPBE-D3": -3.08, "HSE06-D3": -3.12, "ωB97M-V": -3.08}], "agreement": {"margin": 0.05, "all methods": {"on_each_member's_sign": {"agree": 3, "disagree": 0}, "on_each_pair's_order": {"agree": 3, "disagree": 0}}, "rev-vdW-DF2 against r²SCAN+rVV10": {"on_each_member's_sign": {"agree": 3, "disagree": 0}, "on_each_pair's_order": {"agree": 3, "disagree": 0}, "mean_difference": 0.4, "mean_absolute_difference_as_percent_of_the_mean_size": 10.5, "mean_absolute_difference_in_changes_between_members_as_percent_of_their_mean_size": 3.3}, "RPBE-D3 against r²SCAN+rVV10": {"on_each_member's_sign": {"agree": 3, "disagree": 0}, "on_each_pair's_order": {"agree": 3, "disagree": 0}, "mean_difference": 0.22, "mean_absolute_difference_as_percent_of_the_mean_size": 6.5, "mean_absolute_difference_in_changes_between_members_as_percent_of_their_mean_size": 29.3}, "HSE06-D3 against r²SCAN+rVV10": {"on_each_member's_sign": {"agree": 3, "disagree": 0}, "on_each_pair's_order": {"agree": 3, "disagree": 0}, "mean_difference": -0.277, "mean_absolute_difference_as_percent_of_the_mean_size": 7.3, "mean_absolute_difference_in_changes_between_members_as_percent_of_their_mean_size": 24.7}, "ωB97M-V against r²SCAN+rVV10": {"on_each_member's_sign": {"agree": 3, "disagree": 0}, "on_each_pair's_order": {"agree": 3, "disagree": 0}, "mean_difference": -0.127, "mean_absolute_difference_as_percent_of_the_mean_size": 3.3, "mean_absolute_difference_in_changes_between_members_as_percent_of_their_mean_size": 9.3}}}]}